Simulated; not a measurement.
{"title": "Cd dissolved in ordered TiAlN₂", "series": ["Cd in conducting nitrides, between the sites", "Cd in conducting nitrides, on a metal's site", "Cd in conducting nitrides, on a non-metal's site", "Guests in ordered TiAlN₂, between the sites", "Guests in ordered TiAlN₂, on the Al site", "Guests in ordered TiAlN₂, on the N site", "Guests in ordered TiAlN₂, on the Ti site"], "method": "Plane-wave PAW DFT in our DFT code, in a neutral periodic cell of the ideal crystal, of fixed size, at 0 K, with no zero-point energy or spin–orbit coupling. The learned potential PET-OMat-S 1.0 proposed starting structures, and gives none of the values. r²SCAN relaxed them with quicker settings: a 2×2×2 k-mesh, a smearing of 0.2 eV, coarser grids, larger cores for a host's late metals, and plane waves that fade out around 390 eV. r²SCAN's energies are single points at those structures, on a 6×6×6 mesh (interpolated from a coarser one) with that cutoff at 510 eV and a search for lower electronic and magnetic states, and are extrapolated from a smearing of 0.1 eV to none. PBEsol, RPBE and optB86b-vdW gave single points on the coarse mesh, with spin only where r²SCAN has moments and with those structures stretched to each one's own lattice, and take r²SCAN's correction for the mesh.", "definitions": "A solution energy is that of putting one guest atom in the crystal, and is positive where that costs energy. The guest comes from hexagonal close-packed Cd. A removed host atom joins its own pure element (hexagonal close-packed Ti; face-centred cubic Al; N₂ gas), so energies for different sites aren't for one equilibrium. A relaxation volume is by how much the defect would swell the crystal at a fixed shape (which the bulk modulus also assumes), from the cell's pressure. The strain energy is roughly what that swelling would take off the solution energy, and hasn't been taken off.", "known_errors": "These solution energies haven't been checked against measurements. In tests, a final mesh 1.6 times as dense moved 9 solution energies by 0.03 eV on average (0.9% of their size, and 0.06 eV at most). Cells of twice the size moved 15 solution energies by 0.05 eV on average (1.4% of their size, and 0.19 eV at most). VASP in our DFT code's place moved 9 solution energies by 0.01 eV on average (0.3% of their size, and 0.03 eV at most).", "doubts": ["Some of these results are doubtful; see the notes after them."], "host": {"name": "ordered TiAlN₂", "structure": "rock salt with its two metals in the γ-LiFeO₂ order, as a model of the random alloy", "space_group": "I4_1/amd (141)", "r²SCAN lattice constants, Å": [4.155, 4.155, 8.316], "r²SCAN bulk modulus, GPa": 278, "supercell": "128 sites, at least 11.75 Å from their images", "formation energy, eV per atom": {"r²SCAN": -1.56, "PBEsol": -1.51, "RPBE": -1.14, "optB86b-vdW": -1.54}, "r²SCAN mean Bader charges, e": {"Ti": 1.85, "Al": 2.54, "N": -2.19}}, "sites": {"on the Ti site": {"solution energy, eV": {"against pure Ti": {"r²SCAN": 5.66, "PBEsol": 5.86, "RPBE": 5.51, "optB86b-vdW": 5.78}}, "agreement": "r²SCAN, PBEsol, RPBE and optB86b-vdW put it from 5.51 to 5.86 eV, a spread of 6% of r²SCAN's value.", "in r²SCAN": {"guest's nearest atoms' distances, Å": {"N": [2.2, 2.2, 2.2, 2.2, 2.28, 2.28]}, "guest's Bader charge, e": 1.11, "guest's Bader volume, Å³": 11.2, "guest's moment, μB": 0.0, "relaxation volume, Å³": 7.7, "those distances in the perfect crystal, Å": {"N": [2.08, 2.08, 2.08, 2.08, 2.18, 2.18]}, "guest's distance from the site, Å": 0.0, "largest move of a host atom, Å": 0.12, "strain energy of the fixed cell, eV": 0.04, "atoms around the guest (x y z from it, Å)": "N 0.00 2.20 -0.09; N 0.00 -2.20 -0.09; N -2.20 0.00 0.09; N 2.20 0.00 0.09; N 0.00 0.00 2.28; N 0.00 0.00 -2.28; Al -2.07 2.07 0.00; Al -2.07 -2.07 0.00; Al 2.07 2.07 0.00; Al 2.07 -2.07 0.00; Al 2.08 0.00 2.08; Al -2.08 0.00 2.08; Al 0.00 2.08 -2.08; Al 0.00 -2.08 -2.08; Ti 0.00 2.10 2.13; Ti 0.00 -2.10 2.13; Ti -2.10 0.00 -2.14; Ti 2.10 0.00 -2.14"}}, "on the Al site": {"solution energy, eV": {"against pure Al": {"r²SCAN": 4.69, "PBEsol": 4.81, "RPBE": 4.58, "optB86b-vdW": 4.79}}, "agreement": "r²SCAN, PBEsol, RPBE and optB86b-vdW put it from 4.58 to 4.81 eV, a spread of 5% of r²SCAN's value.", "in r²SCAN": {"guest's nearest atoms' distances, Å": {"N": [2.17, 2.17, 2.26, 2.26, 2.26, 2.26]}, "guest's Bader charge, e": 1.09, "guest's Bader volume, Å³": 11.2, "guest's moment, μB": 0.0, "relaxation volume, Å³": 9.3, "those distances in the perfect crystal, Å": {"N": [1.98, 1.98, 2.08, 2.08, 2.08, 2.08]}, "guest's distance from the site, Å": 0.0, "largest move of a host atom, Å": 0.19, "strain energy of the fixed cell, eV": 0.07, "atoms around the guest (x y z from it, Å)": "N 0.00 0.00 -2.17; N 0.00 0.00 2.17; N 0.00 2.26 0.11; N -2.26 0.00 -0.11; N 2.26 0.00 -0.11; N 0.00 -2.26 0.11; Ti -2.08 2.08 0.00; Ti 2.08 2.08 0.00; Ti -2.08 -2.08 0.00; Ti 2.08 -2.08 0.00; Ti 2.09 0.00 2.08; Ti -2.09 0.00 2.08; Ti 0.00 2.09 -2.09; Ti 0.00 -2.09 -2.09; Al -2.09 0.00 -2.09; Al 2.09 0.00 -2.09; Al 0.00 2.09 2.09; Al 0.00 -2.10 2.09"}}, "on the N site": {"solution energy, eV": {"against pure N": {"r²SCAN": 13.22, "PBEsol": 12.15, "RPBE": 11.55, "optB86b-vdW": 12.25}}, "agreement": "r²SCAN, PBEsol, RPBE and optB86b-vdW put it from 11.55 to 13.22 eV, a spread of 13% of r²SCAN's value.", "in r²SCAN": {"guest's nearest atoms' distances, Å": {"Al": [2.35, 2.39, 2.39], "Ti": [2.35, 2.35, 2.37], "N": [2.88, 2.88, 2.9, 2.9, 2.96, 2.96, 2.96, 2.96, 3.01, 3.01]}, "guest's Bader charge, e": -0.87, "guest's Bader volume, Å³": 17.6, "guest's moment, μB": 0.0, "relaxation volume, Å³": 19.6, "those distances in the perfect crystal, Å": {"Al": [1.98, 2.08, 2.08], "Ti": [2.08, 2.08, 2.18]}, "guest's distance from the site, Å": 0.12, "largest move of a host atom, Å": 0.31, "strain energy of the fixed cell, eV": 0.29, "atoms around the guest (x y z from it, Å)": "Al 0.00 0.00 2.35; Ti -2.35 0.00 0.08; Ti 2.35 0.00 0.08; Ti 0.00 0.00 -2.37; Al 0.00 2.39 0.02; Al 0.00 -2.39 0.02; N 0.00 2.09 -1.98; N 0.00 -2.10 -1.98; N 0.00 2.10 2.00; N 0.00 -2.10 2.00; N -2.10 2.09 -0.07; N 2.10 2.09 -0.07; N -2.10 -2.09 -0.07; N 2.10 -2.09 -0.07; N -2.09 0.00 -2.18; N 2.09 0.00 -2.18; N -2.11 0.00 2.24; N 2.11 0.00 2.24"}}, "added, as an interstitial": {"solution energy, eV": {"r²SCAN": 12.5, "PBEsol": 12.12, "RPBE": 11.69, "optB86b-vdW": 12.02}, "agreement": "r²SCAN, PBEsol, RPBE and optB86b-vdW put it from 11.69 to 12.50 eV, a spread of 6% of r²SCAN's value.", "in r²SCAN": {"form": "The guest is on a site of Ti, 0.48 Å from its centre. An atom of Ti (2.9 Å from the guest) stands on a site of Al. An atom of Al (2.2 Å from the guest) lies off the sites, 1.78 Å from an atom of N.", "guest's nearest atoms' distances, Å": {"N": [2.07, 2.08, 2.08, 2.37, 2.47, 2.62], "Al": [2.25, 2.65], "Ti": [2.65]}, "guest's Bader charge, e": 0.9, "guest's Bader volume, Å³": 11.5, "guest's moment, μB": 0.0, "relaxation volume, Å³": 28.8, "atoms around the guest (x y z from it, Å)": "N -0.27 0.14 2.05; N -0.29 -2.04 -0.27; N 2.00 0.26 -0.50; Al -1.25 1.20 -1.43; N -0.24 2.32 -0.41; N -2.40 0.13 -0.58; N -0.21 0.27 -2.59; Ti 1.86 0.26 1.86; Al -0.28 -1.94 1.79; Al 1.88 -1.90 -0.35; Ti -0.25 2.31 1.79; Ti -2.33 0.24 1.80; Al 1.88 2.27 -0.37; Al -2.32 -1.92 -0.35; N 1.81 -1.86 1.62; Al 1.85 0.22 -2.44; Ti -0.23 -1.92 -2.46; N 1.90 2.28 1.61; N -2.34 -1.87 1.63; N 1.82 -1.86 -2.32", "strain energy of the fixed cell, eV": 0.63}}}, "notes_on_the_results": {"doubts": ["With the quicker settings r²SCAN also found a structure 0.11 eV under the lowest interstitial, in which the defect has come apart or disordered the host. It isn't counted."]}, "run_times": ["r²SCAN relaxation of the perfect supercell, in our DFT code (128 atoms): 61 s on 16 vCPUs (AMD EPYC).", "r²SCAN single points at the full cutoff, on the fine mesh with a search for lower electronic states, and on the coarse mesh, in our DFT code (128 atoms): 960 s on 16 vCPUs (AMD EPYC).", "single points in PBEsol, RPBE, optB86b-vdW, in our DFT code (128 atoms): 77 s on 8 vCPUs (AMD EPYC).", "relaxations of a reference crystal or molecule in each functional, in our DFT code, 10 runs (1 to 8 atoms): 6 to 107 s each on 8 vCPUs (AMD EPYC, Intel Xeon).", "a search for single sites' forms with the learned potential PET-OMat-S 1.0, which only proposes structures, 3 runs (128 atoms): 67 to 78 s each on 4 vCPUs (AMD EPYC).", "r²SCAN relaxations of one site, in our DFT code, 3 runs (128 atoms): 63 to 114 s each on 8 vCPUs (AMD EPYC 9755, Intel Xeon Platinum 8488C).", "r²SCAN single points at the full cutoff, on the fine mesh with a search for lower electronic states, and on the coarse mesh, in our DFT code, 10 runs (128 to 129 atoms): 37 to 80 s each on one H100.", "single points in PBEsol, RPBE, optB86b-vdW, in our DFT code, 4 runs (128 to 129 atoms): 13 to 75 s each on one H100.", "a search for forms and paths with the learned potential PET-OMat-S 1.0, which only proposes structures, 2 runs (129 atoms): 2,308 to 2,690 s each on 8 vCPUs (AMD EPYC).", "a stretch of the search for the lowest path, which is many r²SCAN relaxations and elastic bands, in our DFT code (129 atoms): 770 s on one H100."]}